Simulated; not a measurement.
{"formula": "FrNa2P", "space_group": "Pmmn", "property": "band gap", "method": {"name": "HSE06, without phonons or spin–orbit coupling, but for the values that name the coupling", "program": "dft", "known_error": "In our tests on 27 semiconductors to which it gave under 1 eV, HSE06 missed the measured gap by 0.2 eV on average."}, "notes": ["The change that spin–orbit coupling makes to the gap is from HSE06 made self-consistent with it.", "Coordinates of k are in the reciprocal axes of the conventional cell.", "The remaining notes are on the crystal's structure and ground state.", "Nearly all the compounds of Fr from which the hull is built are copies of like elements' compounds, so a missing competing phase is likelier than usual."], "values": {"band_gap_eV": 0.65, "gap_type": "indirect", "valence_top_at": "zone-boundary point k = (0, 0, 0.5)", "conduction_bottom_at": "Γ", "least_direct_gap_eV": 0.74, "least_direct_gap_at": "Γ", "band_gap_with_spin_orbit_eV": 0.64, "least_direct_gap_with_spin_orbit_eV": 0.73}, "structure": {"origin_choice": 2, "cell": {"a": 4.947, "b": 6.997, "c": 7.38}, "sites": [["Fr", "2a", 0.25, 0.25, 0.0742], ["Na", "4e", 0.25, 0.0379, 0.6031], ["P", "2b", 0.25, 0.75, 0.3198]], "relaxed_in": "r²SCAN+rVV10", "starting_structure": "a guess, made by putting other elements into another crystal's structure, with its cell estimated from like compounds, by learned potentials and a fit to DFT's volumes"}, "ground_state": {"method": "r²SCAN+rVV10", "program": "dft", "energy_above_hull_meV_per_atom": 3, "band_gap_eV": 0.43, "band_gap_with_spin_orbit_eV": 0.43, "magnetic_order": "none"}, "run_times": {"this_property": ["HSE06 single point with band energies (8 atoms, 64 k-points, bands at 2 k-points): 43 s on 16 vCPUs (Intel Xeon).", "HSE06 single point (8 atoms, 16 k-points): 12 s on 16 vCPUs (Intel Xeon).", "HSE06+SOC single point (8 atoms, 16 k-points): 5.2 min on 16 vCPUs (Intel Xeon).", "Together these used 99 vCPU-minutes."]}}